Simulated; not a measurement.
{"series": "The wires of WC (WC type) along [0001]", "what_changes": "the diameter, and with it the cross-section's shape and any surplus element", "about": "These values are gathered from the members' own records, and the series may have further members that aren't given here. A pair of members is compared in the methods that have both. The methods disagree on it if two put it in opposite orders, each by more than any stated margin, and it's otherwise too close to tell if one is within that margin. Signs are counted likewise. A percentage is null where the mean size is within the margin. Agreement between methods doesn't show that they're right.", "quantities": [{"quantity": "the ballistic conductance per area along [0001], in 1/(fΩ m²)", "methods_and_checks": [{"for": ["0.43 nm, of W2C2", "0.87 nm, of W8C8", "1.59 nm, of W27C27"], "about": "Plane-wave DFT in VASP, for perfect, free-standing cuts through the crystal, relaxed in r²SCAN in their shortest repeat, and scaled to each other method's lattice. Sizes are nominal. The ballistic conductance counts the open channels at 300 K, and isn't a resistivity. It hasn't been checked against measurements."}, {"for": ["0.61 nm, of W4C4", "1.06 nm, of W12C12", "1.33 nm, of W19C19"], "about": "Plane-wave DFT in VASP, for perfect, free-standing cuts through the crystal, relaxed in r²SCAN in their shortest repeat, and scaled to each other method's lattice. PBEsol+SOC has spin–orbit coupling. Sizes are nominal. The ballistic conductance counts the open channels at 300 K, and isn't a resistivity. It hasn't been checked against measurements."}], "members": [{"member": "0.43 nm, of W2C2", "note": "In PBEsol and RPBE the structure from r²SCAN's first relaxation is over 10 meV lower than this one, and has a conductance that differs by over a tenth. So any agreement between the methods rests on this structure. An atom moved by 0.6 Å from the ideal cut, so this has partly rebuilt itself, and may no longer have the named faces or the crystal's packing. A start with moments didn't settle or gave no result, so a lower magnetic state may be missed. It has moments in r²SCAN, unlike the bulk in these runs. r²SCAN tends to overestimate a metal's moments, so they may be too large or spurious. In r²SCAN two starts ended in different states of the spins, and this is the lowest that we found. In r²SCAN a start from larger moments didn't settle or gave no result. In PBEsol and RPBE two starts ended in different states of the spins. ", "r²SCAN": 0.981, "PBEsol": 1.87, "RPBE": 1.53}, {"member": "0.61 nm, of W4C4", "note": "An atom moved by 1.0 Å from the ideal cut, so this has partly rebuilt itself, and may no longer have the named faces or the crystal's packing. It has moments in r²SCAN, unlike the bulk in these runs. r²SCAN tends to overestimate a metal's moments, so they may be too large or spurious. The methods differ by over half on the largest moment, which is part of their spread. PBEsol's state has some spin, which PBEsol+SOC leaves out, so their difference needn't have the size, or even the sign, of spin–orbit coupling's own effect.", "r²SCAN": 1.02, "PBEsol": 1.08, "RPBE": 1.12, "PBEsol+SOC": 1.04}, {"member": "0.87 nm, of W8C8", "note": "It has moments in r²SCAN, unlike the bulk in these runs. r²SCAN tends to overestimate a metal's moments, so they may be too large or spurious.", "r²SCAN": 0.84, "PBEsol": 0.818, "RPBE": 0.824}, {"member": "1.06 nm, of W12C12", "note": "It has moments in r²SCAN, unlike the bulk in these runs. r²SCAN tends to overestimate a metal's moments, so they may be too large or spurious. The methods differ by over half on the largest moment, which is part of their spread.", "r²SCAN": 0.707, "PBEsol": 0.906, "RPBE": 0.747, "PBEsol+SOC": 0.872}, {"member": "1.33 nm, of W19C19", "note": "An atom moved by 1.7 Å from the ideal cut, so this has partly rebuilt itself, and may no longer have the named faces or the crystal's packing. It has moments in r²SCAN, unlike the bulk in these runs. r²SCAN tends to overestimate a metal's moments, so they may be too large or spurious. The methods differ by over half on the largest moment, which is part of their spread.", "r²SCAN": 0.502, "PBEsol": 0.617, "RPBE": 0.605, "PBEsol+SOC": 0.558}, {"member": "1.59 nm, of W27C27", "note": "It has moments in r²SCAN, unlike the bulk in these runs. r²SCAN tends to overestimate a metal's moments, so they may be too large or spurious. The methods differ by over half on the largest moment, which is part of their spread.", "r²SCAN": 0.431, "PBEsol": 0.84, "RPBE": 0.672}], "agreement": {"margin": 0.007, "all methods": {"on_each_member's_sign": {"agree": 6, "disagree": 0}, "on_each_pair's_order": {"agree": 11, "disagree": 4}}, "PBEsol against r²SCAN": {"on_each_member's_sign": {"agree": 6, "disagree": 0}, "on_each_pair's_order": {"agree": 11, "disagree": 4}, "mean_difference": 0.275, "mean_absolute_difference_as_percent_of_the_mean_size": 37.8, "mean_absolute_difference_in_changes_between_members_as_percent_of_their_mean_size": 125.9}, "RPBE against r²SCAN": {"on_each_member's_sign": {"agree": 6, "disagree": 0}, "on_each_pair's_order": {"agree": 13, "disagree": 2}, "mean_difference": 0.17, "mean_absolute_difference_as_percent_of_the_mean_size": 23.4, "mean_absolute_difference_in_changes_between_members_as_percent_of_their_mean_size": 76.0}, "PBEsol+SOC against r²SCAN": {"on_each_member's_sign": {"agree": 3, "disagree": 0}, "on_each_pair's_order": {"agree": 3, "disagree": 0}, "mean_difference": 0.0803, "mean_absolute_difference_as_percent_of_the_mean_size": 10.8, "mean_absolute_difference_in_changes_between_members_as_percent_of_their_mean_size": 28.0}}}, {"quantity": "the excess energy over the bulk and any surplus element, for the nominal surface, in J/m²", "methods_and_checks": [{"for": ["0.43 nm, of W2C2", "0.87 nm, of W8C8", "1.59 nm, of W27C27"], "about": "Plane-wave DFT in VASP, for perfect, free-standing cuts through the crystal, relaxed in r²SCAN in their shortest repeat, and scaled to each other method's lattice. Sizes are nominal. The ballistic conductance counts the open channels at 300 K, and isn't a resistivity. It hasn't been checked against measurements."}, {"for": ["0.61 nm, of W4C4", "1.06 nm, of W12C12", "1.33 nm, of W19C19"], "about": "Plane-wave DFT in VASP, for perfect, free-standing cuts through the crystal, relaxed in r²SCAN in their shortest repeat, and scaled to each other method's lattice. PBEsol+SOC has spin–orbit coupling. Sizes are nominal. The ballistic conductance counts the open channels at 300 K, and isn't a resistivity. It hasn't been checked against measurements."}], "members": [{"member": "0.43 nm, of W2C2", "note": "In PBEsol and RPBE the structure from r²SCAN's first relaxation is over 10 meV lower than this one, and has a conductance that differs by over a tenth. So any agreement between the methods rests on this structure. An atom moved by 0.6 Å from the ideal cut, so this has partly rebuilt itself, and may no longer have the named faces or the crystal's packing. A start with moments didn't settle or gave no result, so a lower magnetic state may be missed. It has moments in r²SCAN, unlike the bulk in these runs. r²SCAN tends to overestimate a metal's moments, so they may be too large or spurious. In r²SCAN two starts ended in different states of the spins, and this is the lowest that we found. In r²SCAN a start from larger moments didn't settle or gave no result. In PBEsol and RPBE two starts ended in different states of the spins. ", "r²SCAN": 4.37, "PBEsol": 4.82, "RPBE": 3.93}, {"member": "0.61 nm, of W4C4", "note": "An atom moved by 1.0 Å from the ideal cut, so this has partly rebuilt itself, and may no longer have the named faces or the crystal's packing. It has moments in r²SCAN, unlike the bulk in these runs. r²SCAN tends to overestimate a metal's moments, so they may be too large or spurious. The methods differ by over half on the largest moment, which is part of their spread. PBEsol's state has some spin, which PBEsol+SOC leaves out, so their difference needn't have the size, or even the sign, of spin–orbit coupling's own effect.", "r²SCAN": 3.41, "PBEsol": 3.69, "RPBE": 2.98}, {"member": "0.87 nm, of W8C8", "note": "It has moments in r²SCAN, unlike the bulk in these runs. r²SCAN tends to overestimate a metal's moments, so they may be too large or spurious.", "r²SCAN": 3.68, "PBEsol": 3.86, "RPBE": 3.2}, {"member": "1.06 nm, of W12C12", "note": "It has moments in r²SCAN, unlike the bulk in these runs. r²SCAN tends to overestimate a metal's moments, so they may be too large or spurious. The methods differ by over half on the largest moment, which is part of their spread.", "r²SCAN": 3.6, "PBEsol": 3.76, "RPBE": 3.13}, {"member": "1.33 nm, of W19C19", "note": "An atom moved by 1.7 Å from the ideal cut, so this has partly rebuilt itself, and may no longer have the named faces or the crystal's packing. It has moments in r²SCAN, unlike the bulk in these runs. r²SCAN tends to overestimate a metal's moments, so they may be too large or spurious. The methods differ by over half on the largest moment, which is part of their spread.", "r²SCAN": 3.8, "PBEsol": 3.91, "RPBE": 3.3}, {"member": "1.59 nm, of W27C27", "note": "It has moments in r²SCAN, unlike the bulk in these runs. r²SCAN tends to overestimate a metal's moments, so they may be too large or spurious. The methods differ by over half on the largest moment, which is part of their spread.", "r²SCAN": 3.76, "PBEsol": 3.91, "RPBE": 3.28}], "agreement": {"margin": 0.03, "all methods": {"on_each_member's_sign": {"agree": 6, "disagree": 0}, "on_each_pair's_order": {"agree": 14, "disagree": 0, "too_close_to_tell": 1}}, "PBEsol against r²SCAN": {"on_each_member's_sign": {"agree": 6, "disagree": 0}, "on_each_pair's_order": {"agree": 14, "disagree": 0, "too_close_to_tell": 1}, "mean_difference": 0.222, "mean_absolute_difference_as_percent_of_the_mean_size": 5.9, "mean_absolute_difference_in_changes_between_members_as_percent_of_their_mean_size": 38.5}, "RPBE against r²SCAN": {"on_each_member's_sign": {"agree": 6, "disagree": 0}, "on_each_pair's_order": {"agree": 14, "disagree": 0, "too_close_to_tell": 1}, "mean_difference": -0.467, "mean_absolute_difference_as_percent_of_the_mean_size": 12.4, "mean_absolute_difference_in_changes_between_members_as_percent_of_their_mean_size": 8.8}}}]}